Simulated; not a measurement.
{"property": "local vibrational modes of a defect", "host": "θ-Al₂O₃", "formula": "Al2O3", "defect": "Ga on a site of Al paired with N on a site of O", "symbol": "Ga_Al–N_O", "charge": "-1", "space_group_of_the_host": "C2/m", "series": ["Local modes of N on a site of O paired with another defect, in θ-Al₂O₃", "Local modes of Ga_Al–N_O in θ-Al₂O₃, by charge", "Local modes of Ga_Al–N_O(-1) across hosts"], "method": "Every value is calculated by DFT, and not measured, in the plane-wave PAW program VASP 6.6.1, and is in the meta-GGA r²SCAN unless it's under another method's name. The cell has 100 sites, on the lattice of r²SCAN in our DFT code, with one mean-value k-point, a cutoff of 500 eV and the PAW files Al, Ga_d_GW, N_GW_new and O_GW_new. Its charge has a uniform background, and its forces no correction for that. Each run began with a rough one in PBEsol, from neutral atoms, whose mismatch in charge can set off a BRMIX warning there. The form and spin that it starts from were the lowest at this charge in HSE06, in a search of many sites, shapes and spins in our DFT code, on an earlier build, in which this charge is stable for some Fermi levels. That leaves out states whose carrier spreads into the host's bands. Such a search misses a lower form in about 4% of cases. r²SCAN relaxed that start, and moved the light atom (N#1) by ±0.02 Å along three axes. The other force constants began as the perfect supercell's in r²SCAN, with guessed springs for new bonds. Those that a local mode needs were then calculated, by further moves along it, until at least 95% of it lay along calculated moves. That analysis is by our own code. To compare methods, the screened hybrid HSE06 and the GGAs PBEsol and RPBE were each set to relax the defect in that cell, and to move one light atom there along its stiffest axis. All keep that one lattice. Each method's own would change its values. There is no dispersion term, spin–orbit coupling, temperature or zero-point expansion of the lattice.", "lab_check": "For modes of heavier atoms, r²SCAN passed a check against 45 measured lines in semiconductors, with none in an oxide. It found no mode for one. Its harmonic values of the rest were 2.0% off on average and 9% at worst, and its changes between defects in one host were 8% off, with the right sign in 269 of the 270 that were over 3%. HSE06 was about 2% off, and PBEsol and RPBE 3 to 4% too low. Over both H and heavier atoms, 45 isotope shifts were 4.6% off. Most of the measured lines were read in abstracts, reviews and tables, and no mode in a gap of the host's bands was among them.", "known_error": "In 95 defects in oxides, nitrides and other crystals with wide gaps, a cell of about twice this size changed local modes by 0.5% on average and 2.6% at most, but for one that relaxed otherwise. A 2×2×2 k-mesh changed those of about 120 defects by 0.2% on average and 3% at most. Harder PAW files at 950 eV changed 115 defects' modes by 0.5% on average and 7% at most. Moving every atom changed three defects' by at most 0.2%. A mode near a band's edge can count as local in one cell and not in another, and one can be missed if it's weakly localised, above all in a gap, or if it lies mostly on a displaced neighbour. Under 1,000 cm⁻¹ HSE06's values, which come from its forces, are now and then rough. ", "definitions": "A local mode here lies outside the perfect crystal's phonon bands (over 1% above their top, or in a gap and 2.5% clear of them), and has at least 30% of its kinetic energy on the light atoms and their neighbours. The defect's other atoms may have modes of their own, which are given apart, and only where they were calculated and lie over 2% above the bands. The point group is that of the atoms within about 3 Å of the defect, to 0.05 Å. Modes that it makes degenerate are given as one, at their mean, since the cell's shape and its k-points can split them, and can lower the point group too. Wavenumbers are harmonic unless they're called anharmonic, and are for each element's commonest isotope. Whether a mode shows in infrared absorption or Raman scattering isn't calculated. A light atom's force constants and own wavenumbers are with every other atom held, along its three principal axes, and aren't lines of a spectrum. Its quartiles are those of the wavenumbers among which its kinetic energy along that axis is shared once all atoms move. Inside the host's bands these are rough, since they rest mostly on the perfect crystal's force constants, and are no sharp lines. A small v is a vacancy.", "structure_in_r²SCAN": {"shape": "One Ga lies on a 4-fold site of Al, with 1 N at 1.81 Å and 3 O at 1.85 to 1.87 Å. One N lies on a 4-fold site of O, with 1 Ga at 1.81 Å and 3 Al at 1.88 to 1.90 Å. Those two atoms are 1.81 Å apart.", "point_group": "Cs", "atoms_Å": {"N#1": "0.000 0.000 0.000", "Ga#2": "1.298 0.000 -1.262", "Al#3": "-1.740 0.000 -0.698", "Al#4": "-0.110 1.407 1.274", "Al#5": "-0.110 -1.408 1.274"}, "largest_force_left_eV/Å": 0.006}, "electrons_in_r²SCAN": {"net_spin_μB": 0, "least_gap_within_one_spin_at_the_k_point_eV": 5.7, "energies_of_other_net_spins_above_it_unrelaxed_eV": {"2 μB": 6.0}}, "top_of_the_host's_phonon_bands_in_r²SCAN": "955 cm⁻¹, from the force constants of a perfect cell of 190 sites. Those lack the long-range field of the longest longitudinal optical waves, which may lie higher, or in a gap. Without that field a gap among the optical bands can also close, and a mode in it then isn't listed.", "local_modes": "In r²SCAN none was found about N#1, whose motion is shared among the host's own modes, or only weakly localised.", "light_atoms_in_r²SCAN": [{"atom": "N#1", "neighbours_Å": {"Ga#2": 1.81, "Al#3": 1.875, "Al#4": 1.901, "Al#5": 1.902}, "principal_axes": [{"axis": "-0.72 0.00 0.70", "force_constant_eV/Å²": 38.9, "own_wavenumber_cm⁻¹": 869, "quartiles_cm⁻¹": [860, 910, 950]}, {"axis": "0.70 0.00 0.72", "force_constant_eV/Å²": 22.9, "own_wavenumber_cm⁻¹": 667, "quartiles_cm⁻¹": [580, 690, 750]}, {"axis": "0.00 -1.00 0.00", "force_constant_eV/Å²": 19.6, "own_wavenumber_cm⁻¹": 617, "quartiles_cm⁻¹": [520, 650, 690]}]}], "own_wavenumber_of_N#1_along_its_stiffest_axis": {"by_method_cm⁻¹": {"r²SCAN": 869, "HSE06": 868, "PBEsol": 854, "RPBE": 860}, "methods'_range_as_%_of_their_mean": 1.8}, "bonds_by_method_Å": {"N#1–Ga#2": {"r²SCAN": 1.81, "HSE06": 1.809, "PBEsol": 1.805, "RPBE": 1.809}}, "host_crystal": {"primitive_cell_Å": ["0.0000 2.9100 0.0000", "-1.3533 0.0000 5.4554", "5.9045 -1.4550 -0.0128"], "supercell_matrices": {"100 sites": [[-2, 1, 1], [-3, -1, -1], [0, -2, 0]]}}, "run_times": ["r²SCAN relaxation, force constants and local modes, in VASP, in the small cell (100 atoms): 1,275 s on 16 vCPUs (AMD EPYC).", "HSE06 relaxation and displacements, in VASP, in the small cell (100 atoms): 1,329 s on 32 vCPUs (AMD EPYC).", "PBEsol relaxation and displacements, in VASP, in the small cell (100 atoms): 236 s on 16 vCPUs (AMD EPYC).", "RPBE relaxation and displacements, in VASP, in the small cell (100 atoms): 387 s on 16 vCPUs (AMD EPYC).", "r²SCAN single point at another spin, in VASP, in the small cell (100 atoms): 430 s on 16 vCPUs (Intel Xeon)."]}